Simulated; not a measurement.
{"material": "Cmcm FeAl₆(111) on Ibam Ba₂ZnSb₂(010)", "family": "metals on semiconductors and insulators", "design": {"substrate": "Ba2ZnSb2", "film": "FeAl6", "fit": 1}, "method": "One abrupt interface between two stoichiometric slabs in vacuum, at 0 K, with the film strained to the substrate. Indices are on the axes of each space group's standard setting. Each crystal was relaxed beforehand in r²SCAN+rVV10 in VASP. The learned potential PET-MAD ranked its faces and endings, and with D3 chose the arrangement, and but for magnetic metals and some other magnets set the film's thinning and inner displacements and each slab's far face, which DFT holds as they are. r²SCAN+rVV10 in our DFT code (PAW, 480 eV, dipole correction) relaxed up to 6 Å on each side of the interface, and the same atoms of each slab alone, for up to three pairs of endings. The values are those of the pair with the highest work of separation less the cost of its two cuts, which is the potential's less what the bare slabs gain in DFT. Band edges are those of the unstrained bulk crystals in HSE06, plus any spin–orbit shift from r²SCAN in VASP, lined up by the atoms' potentials in each slab's middle, and followed to the interface along any field there.", "check_against_measurements": {"summary": "The barriers were compared with published measurements on 249 pairs, whatever face was measured and with a pair's two barriers related by its measured gap, and were 0.45 eV off for electrons and 0.53 for holes (root mean square), with the largest misses on wide gaps. Their differences between two substrates under one metal beat predicting none, though for electrons only narrowly without the gaps of over 5 eV, but those between two metals on one substrate didn't: they were 0.44 eV off against 0.38, though 70% of those measured at 0.2 eV or more had the right sign. The works were compared with those of 62 pairs, mostly from liquid drops on ceramics or glass and then raised by 28% (the median by which the solid metals' calculated surface energies exceed their liquids' measured surface tensions), and were 0.76 J/m² too high on average, most of all on nitrides, SiC and diamond, and their differences were worse than predicting none (1.04 against 0.54 J/m²). The dipole is unchecked. Where two metals' barriers were calculated to differ by 0.65 eV or more, the measured difference was typically a third of that, so a ranking of metals is the calculation's, and may not hold in real contacts. The 25 electron barriers that were calculated at 0.6 eV or less, with 1.5 eV or more for holes, were 0.5 eV too low on average. About a fifth of the library was added after this comparison: most of its magnets, ordered alloys and semimetals, every crystal of over 24 atoms, and those with Pr, Nd or a noble gas. Eleven electron barriers with those metals, seven of them Cr's, were then 0.77 eV off, or 0.43 without Cr on BN, which was 2.2 eV too low. Three more were stopped unfinished.", "properties": {"electron barrier": {"bar": "missed, with an error in a change of substrate of 0.63 eV, against a bar of 0.40 and 1.31 for predicting no change", "least_change_taken_as_resolved": "0.65 eV"}, "hole barrier": {"bar": "missed, with an error in a change of substrate of 0.80 eV, against a bar of 0.40 and 1.71 for predicting no change", "least_change_taken_as_resolved": "0.8 eV"}}, "failed": {"a barrier's change between two metals on one substrate": "an error of 0.44 eV, against a bar of 0.40 and 0.38 for predicting no change", "work of separation": "an error in a change of 1.04 J/m², against a bar of 0.45 and 0.54 for predicting no change"}}, "known_limit": "Against measurements of liquid metals on crystals with a gap, this method's works of separation did worse than predicting no change. They are those of ideal, clean faces, and can be many times the measured ones, above all on diamond, SiC and nitrides. Our DFT code often warns that a k-mesh, which is shifted off Γ, lacks the crystal's symmetry. For 107 bulk crystals with that warning, the HSE06 gaps were within 0.1 eV of VASP's. Its effect on the slabs is untested.", "warnings": ["Nothing tests how far the two crystals would react in time, or whether this interface could be grown. Other faces, endings or oxygen contents can give very different values."], "caution": "Some of these results are doubtful; see the notes after them.", "substrate": {"formula": "Ba2ZnSb2", "space_group": "Ibam", "lattice_lengths_A": [7.205, 14.174, 6.968], "face": "(010)", "cells_in_the_ending": 1, "outer_planes_before_relaxing": "Ba₂, Sb₂ at 0.4 Å, Zn₂ at 1.9 Å", "on_the_relaxed_bare_face": "each element's outermost atom lies at a depth of 0.0 Å for Ba, 0.3 Å for Sb and 1.9 Å for Zn", "hse06_gap_eV": 0.62, "r2scan_rvv10_gap_without_spin_orbit_coupling_eV": 0.56, "spin_orbit_coupling_included": true, "bare_ionisation_energy_eV": 2.98, "bare_electron_affinity_eV": 2.36}, "film": {"formula": "FeAl6", "space_group": "Cmcm", "lattice_lengths_A": [7.368, 6.39, 8.665], "face": "(111)", "cells_in_the_ending": 1, "outer_planes_before_relaxing": "Al₂, FeAl₂ at 0.5 Å, Al at 0.8 Å, Al at 1.3 Å", "on_the_relaxed_bare_face": "each element's outermost atom lies at a depth of 0.0 Å for Al and 0.7 Å for Fe", "note": "The lattice lengths are the unstrained crystal's, and the bare levels the strained film's.", "bare_work_function_eV": 4.36}, "fit": "2 cells of FeAl₆(111) on 2 of Ba₂ZnSb₂(010), with [11-2] along [101], in 100.4 Å² and 164 atoms; the film is strained by +4.0% and −0.2% in the plane and −0.8% along its normal", "values": {"electron_barrier_eV": 0.09, "hole_barrier_eV": 0.52, "work_of_separation_J_per_m2": 0.94, "shortest_distance_across_A": 2.81, "interface_dipole_eV": 1.91}, "standard_errors": {"electron_barrier_eV": 0.2, "hole_barrier_eV": 0.2, "interface_dipole_eV": 0.2}, "definitions": {"electron_barrier_eV": "The substrate's conduction edge less the Fermi level.", "hole_barrier_eV": "The Fermi level less the substrate's valence edge.", "work_of_separation_J_per_m2": "The energy to part the interface into two relaxed slabs, with the film still strained.", "shortest_distance_across_A": "The shortest distance between an atom of the substrate and one of the film.", "interface_dipole_eV": "How far joining raises the film's levels against the substrate's, from where a common vacuum level puts them.", "standard_errors": "Rough allowances for tied endings, a field in a slab, charge in r²SCAN's bands or a semimetal's gap on the k-mesh. They aren't statistical, and leave out the method's own error."}, "search": ["the learned potential PET-MAD, with D3's dispersion, relaxed 32 placings, and has a work of separation of 1.07 J/m² for this one", "Ba₂ZnSb₂ ends, before relaxing and in one cell of its face, in Ba₂, Sb₂ at 0.4 Å, Zn₂ at 1.9 Å", "FeAl₆ ends, before relaxing and in one cell of its face, in Al₂, FeAl₂ at 0.5 Å, Al at 0.8 Å, Al at 1.3 Å"], "other_endings": [], "bonding": "shortest distance across 2.81 Å (Al–Sb, the film's atom first); contacts within 1.17 times their covalent radii and 0.7 Å of both atoms' shortest: Al–Sb 3.0 per nm² at 2.81–2.93 Å, Fe–Sb 1.0 per nm² at 2.92 Å, Al–Ba 12.0 per nm² at 3.27–3.75 Å, Fe–Ba 1.0 per nm² at 3.70 Å", "structure": {"cell_A": [[6.968, 7.205, 0.0], [-6.968, 7.205, 0.0], [0.0, 0.0, 51.84]], "symbols": "Ba Ba Sb Sb Zn Zn Sb Sb Ba Ba Ba Ba Sb Sb Zn Zn Sb Sb Ba Ba Ba Ba Sb Sb Zn Zn Sb Sb Ba Ba Ba Ba Sb Sb Zn Zn Sb Sb Ba Ba Ba Ba Sb Sb Zn Zn Sb Sb Ba Ba Ba Ba Sb Sb Zn Zn Sb Sb Ba Ba Ba Ba Sb Sb Zn Zn Sb Sb Ba Ba Ba Ba Sb Sb Zn Zn Sb Sb Ba Ba Al Al Al Al Fe Al Al Al Al Fe Al Al Al Al Al Al Al Al Fe Al Al Al Al Fe Al Al Al Al Al Al Al Al Fe Al Al Al Al Fe Al Al Al Al Al Al Al Al Fe Al Al Al Al Fe Al Al Al Al Al Al Al Al Fe Al Al Al Al Fe Al Al Al Al Al Al Al Al Fe Al Al Al Al Fe Al Al Al Al", "substrate_atoms": 80, "positions_from_the_learned_potential_A": [[0.0, 5.69, 6.7], [-3.48, 8.74, 6.7], [3.49, 5.1, 7.05], [0.0, 2.13, 7.05], [1.75, 3.61, 8.62], [-1.74, 10.82, 8.62], [-3.48, 9.33, 10.13], [0.01, 5.09, 10.14], [0.01, 8.66, 10.54], [3.49, 5.76, 10.55], [-3.48, 9.34, 13.72], [0.0, 5.07, 13.72], [0.0, 1.48, 14.09], [3.48, 5.73, 14.09], [-1.74, 7.2, 15.65], [-5.23, 7.2, 15.65], [0.0, 5.73, 17.22], [-3.48, 8.68, 17.22], [3.48, 5.07, 17.59], [-0.0, 9.34, 17.59], [0.0, 5.74, 20.8], [-3.48, 8.67, 20.8], [3.48, 5.08, 21.18], [0.0, 2.12, 21.18], [1.74, 3.6, 22.74], [-1.74, 10.81, 22.74], [-3.48, 9.33, 24.31], [-0.0, 5.08, 24.31], [-0.0, 8.67, 24.68], [3.48, 5.74, 24.68], [-3.49, 9.33, 27.81], [-0.01, 5.04, 27.83], [0.02, 1.49, 28.28], [3.48, 5.78, 28.19], [-1.75, 7.16, 29.83], [-5.2, 7.15, 29.83], [-0.05, 12.89, 31.51], [-3.44, 8.59, 31.55], [3.37, 4.94, 31.44], [-0.11, 9.44, 31.51], [0.0, 12.89, 6.7], [3.49, 8.74, 6.7], [-3.48, 5.1, 7.05], [0.0, 9.34, 7.05], [1.75, 10.82, 8.62], [-1.74, 3.61, 8.62], [3.49, 9.33, 10.13], [0.01, 12.29, 10.14], [0.01, 1.45, 10.54], [-3.48, 5.76, 10.55], [3.48, 9.34, 13.72], [0.0, 12.27, 13.72], [0.0, 8.68, 14.09], [-3.48, 5.73, 14.09], [5.23, 7.2, 15.65], [1.74, 7.2, 15.65], [-0.0, 12.93, 17.22], [3.48, 8.68, 17.22], [-3.48, 5.07, 17.59], [-0.0, 2.14, 17.59], [0.0, 12.95, 20.8], [3.48, 8.67, 20.8], [-3.48, 5.08, 21.18], [-0.0, 9.33, 21.18], [1.74, 10.81, 22.74], [-1.74, 3.6, 22.74], [3.48, 9.33, 24.31], [-0.0, 12.29, 24.31], [-0.0, 1.46, 24.68], [-3.48, 5.74, 24.68], [3.48, 9.34, 27.85], [0.0, 12.28, 27.82], [-0.0, 8.67, 28.21], [-3.48, 5.69, 28.3], [5.21, 7.21, 29.83], [1.71, 7.21, 29.84], [-0.0, 5.67, 31.44], [3.46, 8.54, 31.8], [-3.49, 4.95, 31.78], [0.04, 1.96, 31.73], [1.38, 11.68, 45.09], [1.99, 7.34, 45.14], [-0.77, 6.38, 44.79], [-3.71, 6.89, 44.83], [2.88, 9.54, 44.5], [-2.77, 4.4, 44.73], [0.52, 9.26, 44.06], [-2.0, 8.65, 43.75], [-2.16, 2.61, 42.9], [-0.74, 4.7, 42.86], [2.25, 10.8, 42.67], [2.73, 7.96, 42.59], [0.02, 7.1, 42.36], [-2.78, 6.2, 42.3], [0.22, 9.55, 41.04], [0.92, 5.07, 40.99], [-1.86, 4.25, 40.68], [2.1, 12.2, 40.58], [1.7, 7.43, 40.42], [3.01, 9.62, 40.34], [-0.63, 7.13, 39.76], [-3.14, 6.55, 39.33], [0.16, 11.27, 38.78], [-1.99, 2.65, 38.68], [1.08, 8.68, 38.53], [1.54, 5.8, 38.43], [-1.22, 5.0, 38.1], [-3.97, 4.15, 38.07], [-1.0, 7.44, 36.86], [-3.78, 6.6, 36.74], [3.87, 9.28, 36.54], [0.97, 10.14, 36.51], [0.47, 5.4, 36.18], [1.77, 7.5, 36.14], [-1.78, 5.15, 35.33], [-4.29, 4.46, 35.17], [-0.85, 9.16, 34.71], [0.37, 11.32, 34.61], [-0.04, 6.71, 34.04], [-2.98, 7.4, 34.21], [-2.22, 2.78, 34.12], [1.91, 9.28, 34.13], [4.86, 8.07, 45.09], [-1.5, 10.94, 45.14], [-4.25, 9.98, 44.79], [-0.23, 3.29, 44.83], [-0.6, 13.14, 44.5], [0.72, 0.79, 44.73], [4.0, 5.66, 44.06], [1.49, 5.05, 43.75], [-5.65, 6.21, 42.9], [-4.23, 8.3, 42.86], [5.74, 7.2, 42.67], [-0.76, 11.57, 42.59], [-3.46, 10.71, 42.36], [0.7, 2.6, 42.3], [3.7, 5.95, 41.04], [-2.56, 8.68, 40.99], [-5.34, 7.86, 40.68], [5.58, 8.59, 40.58], [-1.79, 11.04, 40.42], [-0.47, 13.22, 40.34], [2.85, 3.53, 39.76], [0.34, 2.95, 39.33], [3.65, 7.66, 38.78], [-5.48, 6.26, 38.69], [4.58, 5.09, 38.53], [-1.96, 9.4, 38.44], [-4.72, 8.6, 38.1], [6.45, 7.73, 38.06], [2.5, 3.84, 36.82], [-0.35, 2.98, 36.73], [0.44, 12.92, 36.52], [4.38, 6.49, 36.46], [-3.01, 8.96, 36.19], [-1.64, 11.09, 36.22], [-5.26, 8.67, 35.33], [6.15, 7.98, 35.16], [2.58, 5.58, 34.63], [3.83, 7.69, 34.49], [-3.43, 10.28, 34.2], [0.53, 3.8, 34.37], [-5.8, 6.39, 33.99], [5.37, 5.61, 34.06]], "relaxed_positions_A": [[0.0, 5.69, 6.7], [-3.48, 8.74, 6.7], [3.49, 5.1, 7.05], [0.0, 2.13, 7.05], [1.75, 3.61, 8.62], [-1.74, 10.82, 8.62], [-3.48, 9.33, 10.13], [0.01, 5.09, 10.14], [0.01, 8.66, 10.54], [3.49, 5.76, 10.55], [-3.48, 9.34, 13.72], [0.0, 5.07, 13.72], [0.0, 1.48, 14.09], [3.48, 5.73, 14.09], [-1.74, 7.2, 15.65], [-5.23, 7.2, 15.65], [0.0, 5.73, 17.22], [-3.48, 8.68, 17.22], [3.48, 5.07, 17.59], [0.0, 9.34, 17.59], [0.0, 5.74, 20.8], [-3.48, 8.67, 20.8], [3.48, 5.08, 21.18], [0.0, 2.12, 21.18], [1.74, 3.6, 22.74], [-1.74, 10.81, 22.74], [-3.48, 9.33, 24.31], [0.0, 5.08, 24.31], [0.0, 8.67, 24.68], [3.48, 5.74, 24.68], [-3.48, 9.34, 27.84], [-0.0, 5.08, 27.85], [0.02, 1.53, 28.23], [3.47, 5.79, 28.15], [-1.74, 7.19, 29.82], [-5.21, 7.19, 29.78], [-0.04, 12.95, 31.38], [-3.45, 8.61, 31.51], [3.38, 5.04, 31.45], [-0.13, 9.47, 31.54], [0.0, 12.89, 6.7], [3.49, 8.74, 6.7], [-3.48, 5.1, 7.05], [0.0, 9.34, 7.05], [1.75, 10.82, 8.62], [-1.74, 3.61, 8.62], [3.49, 9.33, 10.13], [0.01, 12.29, 10.14], [0.01, 1.45, 10.54], [-3.48, 5.76, 10.55], [3.48, 9.34, 13.72], [0.0, 12.27, 13.72], [0.0, 8.68, 14.09], [-3.48, 5.73, 14.09], [5.23, 7.2, 15.65], [1.74, 7.2, 15.65], [0.0, 12.93, 17.22], [3.48, 8.68, 17.22], [-3.48, 5.07, 17.59], [0.0, 2.14, 17.59], [0.0, 12.95, 20.8], [3.48, 8.67, 20.8], [-3.48, 5.08, 21.18], [0.0, 9.33, 21.18], [1.74, 10.81, 22.74], [-1.74, 3.6, 22.74], [3.48, 9.33, 24.31], [0.0, 12.29, 24.31], [0.0, 1.46, 24.68], [-3.48, 5.74, 24.68], [3.47, 9.33, 27.92], [0.01, 12.32, 27.82], [-0.02, 8.71, 28.19], [-3.47, 5.71, 28.26], [5.23, 7.21, 29.77], [1.69, 7.25, 29.84], [-0.01, 5.72, 31.43], [3.44, 8.58, 31.74], [-3.49, 4.99, 31.76], [0.03, 1.98, 31.71], [1.39, 11.65, 45.17], [2.0, 7.31, 45.23], [-0.76, 6.34, 44.88], [-3.7, 6.86, 44.91], [2.89, 9.51, 44.59], [-2.75, 4.37, 44.81], [0.54, 9.23, 44.14], [-1.98, 8.62, 43.84], [-2.15, 2.58, 42.98], [-0.73, 4.67, 42.95], [2.27, 10.77, 42.75], [2.74, 7.93, 42.68], [0.04, 7.07, 42.44], [-2.76, 6.17, 42.38], [0.23, 9.52, 41.12], [0.93, 5.04, 41.08], [-1.84, 4.22, 40.77], [2.12, 12.17, 40.66], [1.71, 7.4, 40.5], [3.03, 9.59, 40.42], [-0.62, 7.1, 39.85], [-3.13, 6.52, 39.42], [0.18, 11.25, 38.84], [-1.99, 2.63, 38.75], [1.09, 8.64, 38.59], [1.56, 5.8, 38.49], [-1.19, 4.97, 38.2], [-3.95, 4.14, 38.17], [-1.01, 7.38, 36.91], [-3.78, 6.56, 36.81], [3.88, 9.26, 36.59], [1.03, 10.13, 36.58], [0.48, 5.34, 36.26], [1.76, 7.49, 36.16], [-1.78, 5.05, 35.44], [-4.31, 4.52, 35.15], [-0.82, 9.11, 34.8], [0.33, 11.28, 34.73], [-0.1, 6.64, 34.09], [-3.04, 7.35, 34.25], [-2.22, 2.79, 34.15], [1.94, 9.34, 34.14], [4.88, 8.04, 45.17], [-1.48, 10.91, 45.23], [-4.24, 9.95, 44.88], [-0.21, 3.26, 44.91], [-0.59, 13.11, 44.59], [0.73, 0.76, 44.81], [4.02, 5.63, 44.14], [1.5, 5.02, 43.84], [-5.63, 6.18, 42.98], [-4.21, 8.27, 42.95], [5.75, 7.17, 42.75], [-0.74, 11.53, 42.68], [-3.45, 10.68, 42.44], [0.72, 2.57, 42.38], [3.72, 5.92, 41.12], [-2.55, 8.65, 41.08], [-5.33, 7.83, 40.77], [5.6, 8.56, 40.66], [-1.77, 11.0, 40.5], [-0.46, 13.19, 40.42], [2.87, 3.5, 39.85], [0.36, 2.92, 39.42], [3.68, 7.63, 38.83], [-5.48, 6.24, 38.76], [4.58, 5.06, 38.59], [-1.96, 9.4, 38.51], [-4.71, 8.57, 38.18], [6.46, 7.71, 38.12], [2.51, 3.8, 36.84], [-0.36, 2.93, 36.79], [0.47, 12.91, 36.58], [4.39, 6.48, 36.49], [-3.0, 8.91, 36.26], [-1.65, 11.08, 36.28], [-5.27, 8.59, 35.41], [6.13, 7.98, 35.15], [2.6, 5.51, 34.69], [3.79, 7.68, 34.49], [-3.41, 10.25, 34.24], [0.51, 3.72, 34.43], [-5.85, 6.35, 33.96], [5.39, 5.54, 34.07]], "largest_force_eV_per_A": 0.032}, "notes_on_the_results": {"warnings": ["The Fermi level has reached r²SCAN's own conduction band, whose carriers hold it back, so the barriers are less sure. The edges are read just behind the relaxed atoms."]}, "run_times": ["structure search with the learned potential PET-MAD and D3 (164 atoms): 206 s on 16 vCPUs (Intel Xeon).", "r²SCAN+rVV10 potentials and edges of a bulk crystal in our DFT code (10 atoms): 10 s on 16 vCPUs (AMD EPYC).", "HSE06 band edges of a bulk crystal in our DFT code (10 atoms): 20 s on 16 vCPUs (AMD EPYC).", "r²SCAN+rVV10 relaxation of a slab in our DFT code, 3 runs (80 to 164 atoms): 72 to 413 s each on 16 vCPUs (Intel Xeon).", "r²SCAN+rVV10 single point of a slab in our DFT code, 3 runs (80 to 164 atoms): 155 to 1,442 s each on 16 vCPUs (Intel Xeon)."]}